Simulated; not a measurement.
{"property": "local vibrational modes of a defect", "host": "diamond", "formula": "C", "defect": "Si on a site of C paired with an interstitial C", "symbol": "Si_C–C_i", "charge": "+1", "space_group_of_the_host": "Fd-3m", "series": ["Local modes of an interstitial C paired with another defect, in diamond", "Local modes of Si_C–C_i in diamond, by charge", "Local modes of Si_C–C_i(+1) across hosts"], "method": "Every value is calculated by DFT, and not measured, in the plane-wave PAW program VASP 6.6.1, and is in the meta-GGA r²SCAN unless it's under another method's name. The cell has 96 sites, on the lattice of r²SCAN in our DFT code, with one mean-value k-point, a cutoff of 500 eV and the PAW files C_GW_new and Si. Its charge has a uniform background, and its forces no correction for that. Each run began with a rough one in PBEsol, from neutral atoms, whose mismatch in charge can set off a BRMIX warning there. The form and spin that it starts from were the lowest at this charge in HSE06, in a search of many sites, shapes and spins in our DFT code, on an earlier build, in which this charge is stable for some Fermi levels. That leaves out states whose carrier spreads into the host's bands. Such a search misses a lower form in about 4% of cases. r²SCAN relaxed that start, and moved the light atom (C#1) by ±0.02 Å along three axes. The other force constants began as the perfect supercell's in r²SCAN, with guessed springs for new bonds. Those that a local mode needs were then calculated, by further moves along it, until at least 95% of it lay along calculated moves. That analysis is by our own code. To compare methods, the screened hybrid HSE06 and the GGAs PBEsol and RPBE were each set to relax the defect in that cell, and to move it there along the highest of those modes, up to three (only the highest of a degenerate set), allowing for a small change in their shape. All keep that one lattice. Each method's own would change its values. There is no dispersion term, spin–orbit coupling, temperature or zero-point expansion of the lattice.", "lab_check": "For modes of heavier atoms, r²SCAN passed a check against 45 measured lines in semiconductors, with none in an oxide. It found no mode for one. Its harmonic values of the rest were 2.0% off on average and 9% at worst, and its changes between defects in one host were 8% off, with the right sign in 269 of the 270 that were over 3%. HSE06 was about 2% off, and PBEsol and RPBE 3 to 4% too low. Over both H and heavier atoms, 45 isotope shifts were 4.6% off. Most of the measured lines were read in abstracts, reviews and tables, and no mode in a gap of the host's bands was among them.", "known_error": "In 95 defects in oxides, nitrides and other crystals with wide gaps, a cell of about twice this size changed local modes by 0.5% on average and 2.6% at most, but for one that relaxed otherwise. A 2×2×2 k-mesh changed those of about 120 defects by 0.2% on average and 3% at most. Harder PAW files at 950 eV changed 115 defects' modes by 0.5% on average and 7% at most. Moving every atom changed three defects' by at most 0.2%. A mode near a band's edge can count as local in one cell and not in another, and one can be missed if it's weakly localised, above all in a gap, or if it lies mostly on a displaced neighbour. Under 1,000 cm⁻¹ HSE06's values, which come from its forces, are now and then rough. ", "definitions": "A local mode here lies outside the perfect crystal's phonon bands (over 1% above their top, or in a gap and 2.5% clear of them), and has at least 30% of its kinetic energy on the light atoms and their neighbours. The defect's other atoms may have modes of their own, which are given apart, and only where they were calculated and lie over 2% above the bands. The point group is that of the atoms within about 3 Å of the defect, to 0.05 Å. Modes that it makes degenerate are given as one, at their mean, since the cell's shape and its k-points can split them, and can lower the point group too. Wavenumbers are harmonic unless they're called anharmonic, and are for each element's commonest isotope. Whether a mode shows in infrared absorption or Raman scattering isn't calculated. A light atom's force constants and own wavenumbers are with every other atom held, along its three principal axes, and aren't lines of a spectrum. Its quartiles are those of the wavenumbers among which its kinetic energy along that axis is shared once all atoms move. Inside the host's bands these are rough, since they rest mostly on the perfect crystal's force constants, and are no sharp lines. A small v is a vacancy.", "structure_in_r²SCAN": {"shape": "One Si lies on a 4-fold site of C, with 4 C at 1.73 to 1.78 Å. One C lies 0.66 Å from a 4-fold site of C, with 3 C at 1.30 to 1.39 Å. Those two atoms are 2.61 Å apart. Of the host's other atoms, these have drawn apart: C–C from 1.54 to 2.31 Å and C–C from 1.54 to 2.11 Å.", "point_group": "C1, but within 0.15 Å of Cs", "atoms_Å": {"C#1": "0.000 0.000 0.000", "C#2": "-0.145 -0.233 -1.267", "C#3": "0.915 0.905 0.437", "C#4": "-0.913 -0.876 0.586", "Si#5": "-1.771 -1.801 -0.663", "C#6": "-1.020 0.825 -1.721", "C#7": "0.889 -1.062 -1.760"}, "largest_force_left_eV/Å": 0.01}, "electrons_in_r²SCAN": {"net_spin_μB": 1, "moments_in_the_atoms'_spheres_μB": {"C#2": 0.43, "C#4": 0.08}, "least_gap_within_one_spin_at_the_k_point_eV": 0.97, "energies_of_other_net_spins_above_it_unrelaxed_eV": {"3 μB": 1.4}}, "top_of_the_host's_phonon_bands_in_r²SCAN": "1349 cm⁻¹, from the force constants of a perfect cell of 216 sites.", "local_modes": [{"r²SCAN_wavenumber_cm⁻¹": 1887, "degeneracy": 1, "lies": "40% above the host's phonon bands", "motion": "It mainly stretches C#2–C#1.", "shares_of_its_kinetic_energy": {"C#1": 0.5, "C#2": 0.43, "C#3": 0.04}, "moves_for_a_longest_of_1": {"C#1": "0.28 0.36 0.89", "C#2": "0.00 -0.21 -0.91", "C#3": "-0.19 -0.22 -0.08", "C#4": "-0.06 -0.05 0.02", "C#6": "-0.04 0.03 0.03", "C#7": "-0.05 0.06 0.06"}, "changes_of_bonds_with_those_moves": {"C#1–C#2": 1.89, "C#1–C#3": -1.01, "C#1–C#4": 0.11}, "direction_of_C#1's_move": "27° from a ⟨100⟩ direction", "isotopes_in_r²SCAN": [{"change": "¹³C in place of ¹²C at C#1", "wavenumber_cm⁻¹": 1851, "shift_cm⁻¹": -36.3}, {"change": "¹³C in place of ¹²C at C#2", "wavenumber_cm⁻¹": 1856, "shift_cm⁻¹": -31.0}], "by_method_cm⁻¹": {"r²SCAN": 1887, "HSE06": 1896, "PBEsol": 1876, "RPBE": 1876}, "methods'_range_as_%_of_their_mean": 1.1}, {"r²SCAN_wavenumber_cm⁻¹": 1634, "degeneracy": 1, "lies": "21% above the host's phonon bands", "shares_of_its_kinetic_energy": {"C#1": 0.47, "C#3": 0.28, "C#4": 0.15, "C#2": 0.07}, "moves_for_a_longest_of_1": {"C#1": "0.70 0.62 -0.36", "C#2": "-0.01 0.13 0.38", "C#3": "-0.55 -0.53 -0.16", "C#4": "-0.42 -0.33 0.19", "C#7": "0.07 -0.03 -0.04"}, "changes_of_bonds_with_those_moves": {"C#1–C#2": -0.55, "C#1–C#3": -1.54, "C#1–C#4": 1.56}, "direction_of_C#1's_move": "14° from a ⟨111⟩ direction", "isotopes_in_r²SCAN": [{"change": "¹³C in place of ¹²C at C#1", "wavenumber_cm⁻¹": 1605, "shift_cm⁻¹": -29.0}], "by_method_cm⁻¹": {"r²SCAN": 1634, "HSE06": 1648, "PBEsol": 1619, "RPBE": 1621}, "methods'_range_as_%_of_their_mean": 1.8}, {"r²SCAN_wavenumber_cm⁻¹": 1460, "degeneracy": 1, "lies": "8% above the host's phonon bands", "motion": "It's mostly a motion of other atoms, with under a tenth of its kinetic energy on C#1.", "shares_of_its_kinetic_energy": {"C#2": 0.41, "C#7": 0.38, "C#6": 0.11, "C#1": 0.03}, "moves_for_a_longest_of_1": {"C#1": "0.06 0.00 -0.25", "C#2": "0.76 -0.65 0.01", "C#3": "0.07 0.01 0.03", "C#4": "-0.03 -0.15 0.10", "C#6": "-0.32 0.37 -0.19", "C#7": "-0.71 0.52 0.38"}, "changes_of_bonds_with_those_moves": {"C#1–C#2": -0.22, "C#1–C#3": 0.1, "C#1–C#4": 0.3}, "isotopes_in_r²SCAN": [{"change": "¹³C in place of ¹²C at C#1", "wavenumber_cm⁻¹": 1459, "shift_cm⁻¹": -1.7}], "by_method_cm⁻¹": {"r²SCAN": 1460, "HSE06": 1473, "PBEsol": 1448, "RPBE": 1448}, "methods'_range_as_%_of_their_mean": 1.7}], "light_atoms_in_r²SCAN": [{"atom": "C#1", "neighbours_Å": {"C#2": 1.296, "C#3": 1.359, "C#4": 1.394}, "principal_axes": [{"axis": "0.29 0.38 0.88", "force_constant_eV/Å²": 93.1, "own_wavenumber_cm⁻¹": 1453, "quartiles_cm⁻¹": [650, 1630, 1890]}, {"axis": "0.68 0.57 -0.46", "force_constant_eV/Å²": 69.0, "own_wavenumber_cm⁻¹": 1251, "quartiles_cm⁻¹": [630, 1320, 1630]}, {"axis": "0.68 -0.73 0.09", "force_constant_eV/Å²": 24.4, "own_wavenumber_cm⁻¹": 743, "quartiles_cm⁻¹": [620, 730, 860]}]}], "bonds_by_method_Å": {"C#1–C#2": {"r²SCAN": 1.296, "HSE06": 1.298, "PBEsol": 1.303, "RPBE": 1.303}}, "host_crystal": {"primitive_cell_Å": ["0.0000 1.7799 -1.7799", "-1.7799 -1.7799 0.0000", "0.0000 1.7799 1.7799"], "supercell_matrices": {"96 sites": [[2, 4, 4], [0, 4, 1], [-2, 0, 3]]}}, "run_times": ["r²SCAN relaxation, force constants and local modes, in VASP, in the small cell (97 atoms): 2,910 s on 16 vCPUs (AMD EPYC).", "HSE06 relaxation and displacements, in VASP, in the small cell (97 atoms): 1,913 s on 32 vCPUs (AMD EPYC).", "PBEsol relaxation and displacements, in VASP, in the small cell (97 atoms): 640 s on 16 vCPUs (AMD EPYC).", "RPBE relaxation and displacements, in VASP, in the small cell (97 atoms): 1,653 s on 16 vCPUs (AMD EPYC).", "r²SCAN single point at another spin, in VASP, in the small cell (97 atoms): 115 s on 16 vCPUs (AMD EPYC)."]}